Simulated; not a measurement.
{"reaction": "Pt(CH3)2CpCl + HCl → Pt(CH3)CpCl2 + CH4", "what": "Protolysis in the gas: the Cl of HCl takes the place of CH3 on Pt, and that leaves with its H.", "abbreviations": {"Cp": "cyclopentadienyl, C5H5"}, "about": "One reaction of two uncharged molecules in the gas. The first is a precursor for atomic layer or chemical vapour deposition, a fragment of one or the product of its earlier exchanges, and the other a co-reactant, etchant, by-product or radical that it may meet. Such reactions run where doses overlap, and are only analogues of those on a surface. The reaction was listed by rule, so the same pair may react faster in another way, and its molecules may never have been made. Each is taken as a monomer, though some, such as BH3 and many of Al's, dimerise. Formulas show which atoms are joined, and no multiple bonds.", "method": {"program": "PySCF 2.15.1, in Gaussian basis sets with density fitting. Elements beyond Kr have scalar-relativistic core potentials, and lighter ones no relativity.", "search": "The learned potential OrbMol-v2 searched each molecule's shapes, conformers and spins. It sought the path from random guesses with the bonds half made, and by drawing the free molecules together, and followed each saddle down on both sides. Isomers of one complex are taken to interconvert freely.", "structures": "The lowest few forms of each molecule and the lowest path's saddles were relaxed in ωB97X-D3(BJ), in def2-TZVP with def2-SVP on C and H. So were that path's intermediates, and the reactants' complex and the deepest one where the potential binds them by over 34 kJ/mol, in one whole spin. That functional also gave the harmonic vibrations (by finite differences), the dipoles, the Mayer bond orders and the Hirshfeld charges, whose free atoms are spherical, spin-restricted Hartree–Fock ones.", "energies": "Single points on those structures in def2-TZVPD, with no counterpoise correction. ωB97M-V is the main method, and each molecule has the spin that is lowest in it. Open shells are unrestricted, and so is a singlet saddle, pair's complex or molecule with a partly filled d shell, where ωB97X-D3(BJ) finds that lower. Those states were tested for stability only in that functional, from which the others start. The d⁰ molecules of Cr, Ru and Os were tested too, unless a doubt says otherwise, but are taken as open shells only where all four functionals prefer that by 8 kJ/mol or more, since exact exchange favours it. Other singlet molecules are restricted and untested. r²SCAN has no exact exchange, and usually puts barriers too low. Spin–orbit coupling is left out, but for the levels of free O, OH and halogen atoms, which are from separate first-order PBE0 runs in our DFT code.", "CCSD(T)": "On restricted Hartree–Fock orbitals with a frozen core, in def2-TZVPP, plus MP2's change on going to def2-QZVPP. It isn't extrapolated to a complete basis. Transition metals' outer s and p shells, and the d shells of Ga to Br and In to I, are correlated in these valence bases with no counterpoise correction, which overbinds their saddles and complexes (by up to 26 kJ/mol, or 39%, in a few tests in MP2).", "thermal_terms": "Ideal gases at 1 bar, of rigid rotors with unscaled harmonic vibrations, each in one conformer. The entropy of modes under about 100 cm⁻¹ is damped by Grimme's formula. All the methods share these terms.", "rates": "Transition-state theory from the free reactants over each saddle, with Eckart's tunnelling. That is in series with their meeting, as hard spheres 5 Å across, and with the products' parting, by detailed balance with such a meeting (or for a single product, with its falling apart at kT/h). They're forward rates, in the limit of high pressure, with any complex in a steady state. An error of 10 kJ/mol changes one eightfold at 300 °C. The shared entropies' error can be tenfold too, and isn't in the spread."}, "known_errors": ["Against measurements on small molecules, ωB97M-V missed three of our five marks. Its reaction enthalpies are off by 7 kJ/mol on average (8%) in 27 cases with no transition metal, which passed, and by 20 (24%) in 14 with one, which missed. Its 16 rates of abstraction are off threefold on average, which passed. Its 12 other rates are off twentyfold, and their changes between like cases by 106%, which missed. The worst are its only two of transition metals: Ti(NMe2)4 with NH3 is ten million times too slow, for no known reason, and Fe(CO)4 with H2, which changes spin, 20,000 times too fast. Its 20 activation energies are off by 7 kJ/mol (42%), which missed. In that order CCSD(T), which lacks that Ti case, is off by 6%, 16%, elevenfold, eightfold and 21%. Four more cases have no calculated rate. Nearly all the rates are of silanes and germanes, and none is of Mo, W, Ru, Rh or Ir, nor of an exchange between centres, a silylation, an addition to an oxo or a transfer of O.", "In 47 random cases with a rate, most of them small, a separate search from other random starts gave one over ten times higher in 1 (2%), by 300,000 times, and over ten times lower in 2.", "DFT refines only the potential's lowest saddle for a stage, unless that fails. "], "molecules": {"Pt(CH3)2CpCl": {"spin": "singlet", "reacting_bonds": ["Pt–C 2.05 Å, order 0.92"], "charges_e": ["Pt +0.49"], "dipole_D": 5.12, "symmetry_number": 1}, "HCl": {"spin": "singlet", "reacting_bonds": ["H–Cl 1.28 Å, order 0.99"], "dipole_D": 1.26, "symmetry_number": 1}, "Pt(CH3)CpCl2": {"spin": "singlet", "reacting_bonds": ["Pt–Cl 2.31 Å, order 0.81"], "charges_e": ["Pt +0.51"], "dipole_D": 7.48, "symmetry_number": 1}, "CH4": {"spin": "singlet", "reacting_bonds": ["H–C 1.10 Å, order 1.00"], "dipole_D": 0.0, "symmetry_number": 12}}, "reaction_enthalpy_at_298_K_kJ_mol": {"ωB97M-V": -45.6, "PW6B95-D3(BJ)": -52.3, "PBE0-D3(BJ)": -47.7, "r²SCAN-D4": -51.9, "CCSD(T)": -41.5, "range": "10.8 kJ/mol, 23% of their mean size", "signs": "agree"}, "of_which_zero_point_kJ_mol": 6.3, "reaction_entropy_at_298_K_J_mol_K": -8.6, "ωB97M-V_reaction_free_energy_at_1_bar_kJ_mol": {"100 °C": -42.5, "200 °C": -41.8, "300 °C": -40.9, "400 °C": -39.9}, "paths": [{"whole_spin": "singlet", "tries": 192, "path": "The lowest found. A lower one may exist.", "stages": [{"saddle_between": "the reactants' complex and an intermediate that of the reacting bonds has only the old Pt–C and the new H–C, by descents on the potential, whose saddle is like this one", "imaginary_mode_cm-1": "475i", "enthalpy_over_the_free_reactants_at_298_K_kJ_mol": {"ωB97M-V": 131.3, "PW6B95-D3(BJ)": 127.2, "PBE0-D3(BJ)": 119.6, "r²SCAN-D4": 115.5, "range": "15.8 kJ/mol, 13% of their mean size", "signs": "agree"}, "of_which_zero_point_kJ_mol": 1.8, "entropy_at_298_K_J_mol_K": -145.6, "parting": ["Pt–C 2.28 Å, order 0.53", "H–Cl 1.93 Å, order 0.34"], "forming": ["Pt–Cl 3.42 Å, order 0.14", "H–C 1.27 Å, order 0.51"], "other_bonds_between_the_two": ["Pt–H 1.96 Å, order 0.16"], "charge_on_the_first_reactants_atoms_e": 0.47, "structure_Å": "Pt 0.00 0.00 0.00; C 1.38 1.52 -0.20; H 0.98 2.41 0.31; H 1.51 1.73 -1.27; H 2.31 1.15 0.25; C 1.07 -1.18 -1.64; H 0.12 -1.68 -1.88; H 1.85 -1.95 -1.65; H 1.31 -0.40 -2.37; C -1.15 0.64 1.68; H -1.50 1.67 1.79; C -1.95 -0.47 1.16; H -2.92 -0.36 0.69; C -1.18 -1.63 1.23; H -1.46 -2.61 0.85; C 0.11 -1.28 1.80; H 0.98 -1.93 1.93; C 0.08 0.09 2.18; H 0.90 0.63 2.65; Cl -1.12 1.01 -1.76; Cl 3.10 -1.28 0.68; H 1.61 -1.00 -0.50"}, {"saddle_between": "an intermediate that of the reacting bonds has only the old Pt–C and the new H–C and the products' complex, by descents on the potential, whose saddle is like this one", "imaginary_mode_cm-1": "130i", "enthalpy_over_the_free_reactants_at_298_K_kJ_mol": {"ωB97M-V": 134.7, "PW6B95-D3(BJ)": 123.9, "PBE0-D3(BJ)": 131.2, "r²SCAN-D4": 120.0, "range": "14.7 kJ/mol, 12% of their mean size", "signs": "agree"}, "of_which_zero_point_kJ_mol": 8.0, "entropy_at_298_K_J_mol_K": -127.8, "parting": ["Pt–C 2.79 Å, order 0.24", "H–Cl 2.47 Å, order 0.06"], "forming": ["Pt–Cl 3.26 Å, order 0.29", "H–C 1.12 Å, order 0.81"], "other_bonds_between_the_two": ["Pt–H 2.11 Å, order 0.15"], "charge_on_the_first_reactants_atoms_e": 0.58, "structure_Å": "Pt 0.00 0.00 0.00; C 0.96 1.82 -0.07; H 0.21 2.61 0.07; H 1.41 1.90 -1.07; H 1.73 1.78 0.70; C 1.60 -1.24 -1.91; H 0.72 -1.89 -1.94; H 2.51 -1.85 -1.95; H 1.56 -0.52 -2.74; C -0.19 -0.02 2.19; H 0.41 0.67 2.77; C -1.42 0.25 1.48; H -2.02 1.16 1.55; C -1.87 -1.01 0.86; H -2.77 -1.12 0.26; C -0.87 -1.95 1.03; H -0.84 -2.95 0.61; C 0.21 -1.32 1.81; H 1.19 -1.75 2.04; Cl -1.01 0.67 -1.95; Cl 3.01 -0.43 1.17; H 1.76 -0.70 -0.94"}], "lowest_complexes_found": [{"what": "the reactants' complex", "enthalpy_over_the_free_reactants_at_298_K_kJ_mol": {"ωB97M-V": -32.0, "PW6B95-D3(BJ)": -31.9, "PBE0-D3(BJ)": -35.8, "r²SCAN-D4": -34.3, "range": "3.9 kJ/mol, 12% of their mean size", "signs": "agree"}, "entropy_at_298_K_J_mol_K": -127.1, "parting": ["Pt–C 2.05 Å, order 0.94", "H–Cl 1.31 Å, order 0.89"], "forming": ["Pt–Cl 3.96 Å, order 0.05", "H–C 3.24 Å, order 0.00"], "charge_on_the_first_reactants_atoms_e": 0.08}, {"what": "an intermediate that of the reacting bonds has only the old Pt–C and the new H–C", "enthalpy_over_the_free_reactants_at_298_K_kJ_mol": {"ωB97M-V": 133.6, "PW6B95-D3(BJ)": 130.0, "PBE0-D3(BJ)": 130.6, "r²SCAN-D4": 126.6, "range": "7.0 kJ/mol, 5% of their mean size", "signs": "agree"}, "entropy_at_298_K_J_mol_K": -129.0, "parting": ["Pt–C 2.47 Å, order 0.38", "H–Cl 2.35 Å, order 0.16"], "forming": ["Pt–Cl 3.49 Å, order 0.16", "H–C 1.16 Å, order 0.69"], "other_bonds_between_the_two": ["Pt–H 1.92 Å, order 0.19"], "charge_on_the_first_reactants_atoms_e": 0.59}]}], "rates": {"°C": [100, 200, 300, 400], "log10_rate_constant_cm3_per_molecule_and_s": {"ωB97M-V": [-32.5, -28.4, -25.8, -23.9], "PW6B95-D3(BJ)": [-31.8, -27.9, -25.3, -23.5], "PBE0-D3(BJ)": [-31.6, -27.6, -25.0, -23.2], "r²SCAN-D4": [-30.3, -26.7, -24.3, -22.6], "range": [2.2, 1.7, 1.5, 1.3]}, "ωB97M-V_log10_chance_per_collision": [-23.1, -19.1, -16.4, -14.6], "ωB97M-V_limited_at_300_°C_by": "a saddle"}, "run_times": ["search over shapes, conformers and spins, with the learned potential OrbMol-v2, 4 runs (2 to 20 atoms): 9 to 167 s each on 4 vCPUs (AMD EPYC, Intel Xeon).", "ωB97X-D3(BJ) relaxations and vibrations, and single points in four functionals, in PySCF, 2 runs (17 to 20 atoms): 1,738 to 2,143 s each on 8 vCPUs (AMD EPYC).", "ωB97X-D3(BJ) relaxations and vibrations, and single points in four functionals, in PySCF, 2 runs (2 to 5 atoms): 8 to 15 s each on 4 vCPUs (AMD EPYC).", "search for a reaction's path, with the learned potential OrbMol-v2, 2 runs (22 atoms): 1,003 to 1,725 s each on 16 vCPUs (AMD EPYC, Intel Xeon).", "ωB97X-D3(BJ) saddle search and vibrations, and single points in four functionals, in PySCF, 2 runs (22 atoms): 2,231 to 2,515 s each on 8 vCPUs (AMD EPYC).", "ωB97X-D3(BJ) relaxation of a complex, its vibrations, and single points in four functionals, in PySCF, 2 runs (22 atoms): 2,908 to 3,295 s each on 8 vCPUs (AMD EPYC).", "CCSD(T) in a triple-zeta basis, and MP2 in that and a quadruple-zeta one, in PySCF, 2 runs (17 to 20 atoms): 6,581 to 9,401 s each on 32 vCPUs (Intel Xeon).", "CCSD(T) in a triple-zeta basis, and MP2 in that and a quadruple-zeta one, in PySCF, 2 runs (2 to 5 atoms): 4 to 7 s each on 4 vCPUs (AMD EPYC)."]}